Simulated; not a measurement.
{"series": "The (001) films of MoSi2 (C11b) with both faces ending in Si that, as cut, lies 1.29 Å above the next layer, of Mo, with O on the upper face", "what_changes": "the thickness", "about": "These values are gathered from the members' own records, and the series may have further members that aren't given here. A pair of members is compared in the methods that have both. The methods disagree on it if two put it in opposite orders, each by more than any stated margin, and it's otherwise too close to tell if one is within that margin. Signs are counted likewise. A percentage is null where the mean size is within the margin. Agreement between methods doesn't show that they're right.", "quantities": [{"quantity": "the ballistic conductance per area along [010], in 1/(fΩ m²)", "methods_and_checks": ["Plane-wave DFT in VASP, for perfect, free-standing cuts through the crystal, relaxed in r²SCAN, and scaled to each other method's lattice. The cover has one atom in each repeat of the bare film, or 9.7 per nm². It's perfectly ordered, so it changes the bands but scatters nothing. Its atoms lie 3.2 Å apart, in rows that are 3.2 Å apart and run at 0° to [010] and 45° to [110]. Sizes are nominal. The ballistic conductance counts the open channels at 300 K, and isn't a resistivity. It hasn't been checked against measurements."], "members": [{"member": "0.78 nm, of Mo2OSi4", "note": "An atom moved by 0.8 Å from the bare film, so this has partly rebuilt itself, and may no longer have the named faces or the crystal's packing. Of the bare film. In r²SCAN, PBEsol and RPBE the conductance changes by over half within 0.1 eV of the chemical potential, so a small error in the levels would move it much.", "r²SCAN": 0.282, "PBEsol": 0.322, "RPBE": 0.286}, {"member": "1.17 nm, of Mo3OSi6", "note": "An atom moved by 0.8 Å from the bare film, so this has partly rebuilt itself, and may no longer have the named faces or the crystal's packing.", "r²SCAN": 0.248, "PBEsol": 0.251, "RPBE": 0.243}], "agreement": {"margin": 0.003, "all methods": {"on_each_member's_sign": {"agree": 2, "disagree": 0}, "on_each_pair's_order": {"agree": 1, "disagree": 0}}, "PBEsol against r²SCAN": {"on_each_member's_sign": {"agree": 2, "disagree": 0}, "on_each_pair's_order": {"agree": 1, "disagree": 0}, "mean_difference": 0.0215, "mean_absolute_difference_as_percent_of_the_mean_size": 8.1, "mean_absolute_difference_in_changes_between_members_as_percent_of_their_mean_size": 108.8}, "RPBE against r²SCAN": {"on_each_member's_sign": {"agree": 2, "disagree": 0}, "on_each_pair's_order": {"agree": 1, "disagree": 0}, "mean_difference": -0.0005, "mean_absolute_difference_as_percent_of_the_mean_size": 1.7, "mean_absolute_difference_in_changes_between_members_as_percent_of_their_mean_size": 26.5}}}, {"quantity": "the ballistic conductance per area along [110], in 1/(fΩ m²)", "methods_and_checks": ["Plane-wave DFT in VASP, for perfect, free-standing cuts through the crystal, relaxed in r²SCAN, and scaled to each other method's lattice. The cover has one atom in each repeat of the bare film, or 9.7 per nm². It's perfectly ordered, so it changes the bands but scatters nothing. Its atoms lie 3.2 Å apart, in rows that are 3.2 Å apart and run at 0° to [010] and 45° to [110]. Sizes are nominal. The ballistic conductance counts the open channels at 300 K, and isn't a resistivity. It hasn't been checked against measurements."], "members": [{"member": "0.78 nm, of Mo2OSi4", "note": "An atom moved by 0.8 Å from the bare film, so this has partly rebuilt itself, and may no longer have the named faces or the crystal's packing. Of the bare film. In r²SCAN, PBEsol and RPBE the conductance changes by over half within 0.1 eV of the chemical potential, so a small error in the levels would move it much.", "r²SCAN": 0.275, "PBEsol": 0.297, "RPBE": 0.268}, {"member": "1.17 nm, of Mo3OSi6", "note": "An atom moved by 0.8 Å from the bare film, so this has partly rebuilt itself, and may no longer have the named faces or the crystal's packing.", "r²SCAN": 0.224, "PBEsol": 0.229, "RPBE": 0.22}], "agreement": {"margin": 0.003, "all methods": {"on_each_member's_sign": {"agree": 2, "disagree": 0}, "on_each_pair's_order": {"agree": 1, "disagree": 0}}, "PBEsol against r²SCAN": {"on_each_member's_sign": {"agree": 2, "disagree": 0}, "on_each_pair's_order": {"agree": 1, "disagree": 0}, "mean_difference": 0.0135, "mean_absolute_difference_as_percent_of_the_mean_size": 5.4, "mean_absolute_difference_in_changes_between_members_as_percent_of_their_mean_size": 33.3}, "RPBE against r²SCAN": {"on_each_member's_sign": {"agree": 2, "disagree": 0}, "on_each_pair's_order": {"agree": 1, "disagree": 0}, "mean_difference": -0.0055, "mean_absolute_difference_as_percent_of_the_mean_size": 2.2, "mean_absolute_difference_in_changes_between_members_as_percent_of_their_mean_size": 5.9}}}, {"quantity": "the adsorption energy over half a molecule, in eV", "methods_and_checks": ["Plane-wave DFT in VASP, for perfect, free-standing cuts through the crystal, relaxed in r²SCAN, and scaled to each other method's lattice. The cover has one atom in each repeat of the bare film, or 9.7 per nm². It's perfectly ordered, so it changes the bands but scatters nothing. Its atoms lie 3.2 Å apart, in rows that are 3.2 Å apart and run at 0° to [010] and 45° to [110]. Sizes are nominal. The ballistic conductance counts the open channels at 300 K, and isn't a resistivity. It hasn't been checked against measurements."], "members": [{"member": "0.78 nm, of Mo2OSi4", "note": "An atom moved by 0.8 Å from the bare film, so this has partly rebuilt itself, and may no longer have the named faces or the crystal's packing. Of the bare film. In r²SCAN, PBEsol and RPBE the conductance changes by over half within 0.1 eV of the chemical potential, so a small error in the levels would move it much.", "r²SCAN": -3.1, "PBEsol": -3.03, "RPBE": -2.66}, {"member": "1.17 nm, of Mo3OSi6", "note": "An atom moved by 0.8 Å from the bare film, so this has partly rebuilt itself, and may no longer have the named faces or the crystal's packing.", "r²SCAN": -3.11, "PBEsol": -3.04, "RPBE": -2.68}], "agreement": {"margin": 0.03, "all methods": {"on_each_member's_sign": {"agree": 2, "disagree": 0}, "on_each_pair's_order": {"agree": 0, "disagree": 0, "too_close_to_tell": 1}}, "PBEsol against r²SCAN": {"on_each_member's_sign": {"agree": 2, "disagree": 0}, "on_each_pair's_order": {"agree": 0, "disagree": 0, "too_close_to_tell": 1}, "mean_difference": 0.07, "mean_absolute_difference_as_percent_of_the_mean_size": 2.3, "mean_absolute_difference_in_changes_between_members_as_percent_of_their_mean_size": null}, "RPBE against r²SCAN": {"on_each_member's_sign": {"agree": 2, "disagree": 0}, "on_each_pair's_order": {"agree": 0, "disagree": 0, "too_close_to_tell": 1}, "mean_difference": 0.435, "mean_absolute_difference_as_percent_of_the_mean_size": 14.0, "mean_absolute_difference_in_changes_between_members_as_percent_of_their_mean_size": null}}}]}